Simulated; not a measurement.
{"formula": "CsBeH3", "space_group": "C2/m", "property": "elastic stiffness", "method": {"name": "r²SCAN, from the stresses under strains of about 1% with the atoms relaxed, at 0 K", "program": "dft", "known_error": "In our tests of r²SCAN on semiconductors and insulators without moments, the bulk modulus was typically 6% from the measured one (167 crystals), and the shear modulus 4%, mostly too high (57)."}, "notes": ["The constants are the independent ones, in Voigt's notation, with x along a and y in the plane of a and b.", "The first three moduli are a polycrystal's, as Hill's means of Reuss's and Voigt's bounds, and they give the sound speeds and the Debye temperature. The hydrostatic bulk modulus is a single crystal's, in the limit of zero pressure. The minimum conductivity is Cahill's estimate of what vibrations alone would carry in the same solid fully disordered, at high temperature, and isn't the crystal's.", "An elastically stable crystal can still have unstable vibrations.", "The remaining notes are on the crystal's structure and ground state.", "The gap in r²SCAN is typically 20 to 30% too narrow, by our tests."], "values": {"bulk_modulus_GPa": 13.3, "shear_modulus_GPa": 6.4, "young_modulus_GPa": 16.6, "poisson_ratio": 0.29, "elastically_stable": true, "elastic_constants_GPa": {"C11": 28.4, "C12": 7.8, "C13": 8.5, "C22": 29.3, "C23": 7.6, "C33": 17.9, "C44": 4.6, "C55": 8.1, "C66": 6.7, "C15": -6.8, "C25": 3.1, "C35": -0.4, "C46": -2.1}, "density_g_per_cm3": 2.84, "hydrostatic_bulk_modulus_GPa": 12.9, "bulk_modulus_bounds_GPa": [12.9, 13.7], "shear_modulus_bounds_GPa": [5.5, 7.3], "universal_anisotropy_index": 1.7, "bulk_over_shear_modulus": 2.07, "young_moduli_along_x_y_z_GPa": [17.1, 22.3, 14.3], "linear_compressibilities_along_x_y_z_per_TPa": [22.6, 16.6, 38.4], "longitudinal_sound_speed_km_per_s": 2.77, "transverse_sound_speed_km_per_s": 1.5, "mean_sound_speed_km_per_s": 1.68, "debye_temperature_K": 195, "minimum_lattice_thermal_conductivity_W_per_m_K": 0.49}, "structure": {"cell": {"a": 9.689, "b": 7.237, "c": 4.843, "beta": 92.97}, "sites": [["Cs", "4i", 0.1864, 0, 0.3304], ["Be", "4g", 0, 0.3557, 0], ["H", "4i", 0.4156, 0, 0.8482], ["H", "8j", 0.082, 0.2476, 0.8266]], "relaxed_in": "r²SCAN", "starting_structure": "a guess, made by putting other elements into another crystal's structure, and relaxing or resizing it with learned potentials"}, "ground_state": {"method": "r²SCAN", "program": "dft", "energy_above_hull_meV_per_atom": 0, "magnetic_order": "none"}, "run_times": {"this_property": ["r²SCAN relaxation in a fixed cell for the elastic constants, 9 runs (10 atoms, 120 k-points): from 3 s to 12 s (both of those: 4 steps) on 16 vCPUs, summing to 61 s."]}}